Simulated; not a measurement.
{"reaction": "MoOCl4 + Si(OCH3)(OSiH3)3 → MoO(CH3O)Cl3 + SiCl(OSiH3)3", "site": "Si(OCH3)(OSiH3)3 stands for a methoxy group. The surface is silica.", "what": "Exchange. It breaks Mo–Cl and Si–O, and makes Mo–O and Si–Cl.", "about": "In area-selective deposition, unwanted growth often starts at a few sites or flaws of the surface that should stay bare. This is one first reaction at such a site, of a precursor, a fragment of one, an inhibitor, a co-reactant or a by-product. The second reactant is a small molecule that stands for one site of a surface, and its other groups only cap the bonds that would go on into the solid. It's free in the gas, so it lacks the solid's stiffness, crowding and neighbouring sites, and a cap that bends round and binds can set a value or a trend. Each molecule is taken as a monomer, though some dimerise, as many of Al's do. The entropies and rates are those of two free molecules, so they don't give a chance of sticking to a surface. The reaction was listed by rule, so the same pair may react faster in another way, and its molecules may never have been made. A complex may be held by a cap, and needn't be the lowest. Formulas show which atoms were joined at the start, and no multiple bonds.", "method": {"program": "PySCF 2.15.1, in Gaussian basis sets with density fitting. Elements beyond Kr have scalar-relativistic core potentials, and lighter ones no relativity.", "search": "The learned potential OrbMol-v2 searched each molecule's shapes, conformers and spins. It sought the path from random guesses with the bonds half made, and by drawing the free molecules together, and followed each saddle down on both sides. Isomers of one complex are taken to interconvert freely.", "structures": "The lowest few forms of each molecule and the lowest path's saddles were relaxed in ωB97X-D3(BJ), in def2-TZVP with def2-SVP on C and H. So were that path's intermediates, and the reactants' complex and the deepest one where the potential binds them by over 34 kJ/mol, in one whole spin. That functional also gave the harmonic vibrations (by finite differences), the dipoles, the Mayer bond orders and the Hirshfeld charges, whose free atoms are spherical, spin-restricted Hartree–Fock ones.", "energies": "Single points on those structures in def2-TZVPD, with no counterpoise correction. ωB97M-V is the main method, and each molecule has the spin that is lowest in it. Open shells are unrestricted, and so is a singlet saddle, pair's complex or molecule with a partly filled d shell, where ωB97X-D3(BJ) finds that lower. Those states were tested for stability only in that functional, from which the others start. The d⁰ molecules of Cr, Ru and Os were tested too, unless a doubt says otherwise, but are taken as open shells only where all four functionals prefer that by 8 kJ/mol or more, since exact exchange favours it. Other singlet molecules are restricted and untested. r²SCAN has no exact exchange, and usually puts barriers too low. Spin–orbit coupling is left out, but for the levels of free O, OH and halogen atoms, which are from separate first-order PBE0 runs in our DFT code.", "CCSD(T)": "On restricted Hartree–Fock orbitals with a frozen core, in def2-TZVPP, plus MP2's change on going to def2-QZVPP. It isn't extrapolated to a complete basis. Transition metals' outer s and p shells, and the d shells of Ga to Br and In to I, are correlated in these valence bases with no counterpoise correction, which overbinds their saddles and complexes (by up to 26 kJ/mol, or 39%, in a few tests in MP2).", "thermal_terms": "Ideal gases at 1 bar, of rigid rotors with unscaled harmonic vibrations, each in one conformer. The entropy of modes under about 100 cm⁻¹ is damped by Grimme's formula. All the methods share these terms.", "rates": "Transition-state theory from the free reactants over each saddle, with Eckart's tunnelling. That is in series with their meeting, as hard spheres 5 Å across, and with the products' parting, by detailed balance with such a meeting (or for a single product, with its falling apart at kT/h). They're forward rates, in the limit of high pressure, with any complex in a steady state. An error of 10 kJ/mol changes one eightfold at 300 °C. The shared entropies' error can be tenfold too, and isn't in the spread."}, "known_errors": ["Against measurements on small molecules, ωB97M-V missed three of our five marks. Its reaction enthalpies are off by 7 kJ/mol on average (8%) in 27 cases with no transition metal, which passed, and by 20 (24%) in 14 with one, which missed. Its 16 rates of abstraction are off threefold on average, which passed. Its 12 other rates are off twentyfold, and their changes between like cases by 106%, which missed. The worst are its only two of transition metals: Ti(NMe2)4 with NH3 is ten million times too slow, for no known reason, and Fe(CO)4 with H2, which changes spin, 20,000 times too fast. Its 20 activation energies are off by 7 kJ/mol (42%), which missed. In that order CCSD(T), which lacks that Ti case, is off by 6%, 16%, elevenfold, eightfold and 21%. Four more cases have no calculated rate. Nearly all the rates are of silanes and germanes, and none is of Mo, W, Ru, Rh or Ir, nor of an exchange between centres, a silylation, an addition to an oxo or a transfer of O.", "In 47 random cases with a rate, most of them small, a separate search from other random starts gave one over ten times higher in 1 (2%), by 300,000 times, and over ten times lower in 2.", "DFT refines only the potential's lowest saddle for a stage, unless that fails. ", "No site's model was checked against a measurement on a surface. So a small difference between two sites may be chance."], "molecules": {"MoOCl4": {"spin": "singlet", "reacting_bonds": ["Mo–Cl 2.27 Å, order 1.09"], "charges_e": ["Mo +0.82"], "dipole_D": 0.01, "symmetry_number": 4}, "Si(OCH3)(OSiH3)3": {"spin": "singlet", "reacting_bonds": ["Si–O 1.62 Å, order 1.24"], "charges_e": ["Si +0.60"], "dipole_D": 1.13, "symmetry_number": 1}, "MoO(CH3O)Cl3": {"spin": "singlet", "reacting_bonds": ["Mo–O 1.82 Å, order 1.12"], "charges_e": ["Mo +0.86"], "dipole_D": 3.75, "symmetry_number": 1}, "SiCl(OSiH3)3": {"spin": "singlet", "reacting_bonds": ["Si–Cl 2.06 Å, order 1.12"], "charges_e": ["Si +0.57"], "dipole_D": 0.12, "symmetry_number": 3}}, "reaction_enthalpy_at_298_K_kJ_mol": {"ωB97M-V": -22.8, "PW6B95-D3(BJ)": -16.7, "PBE0-D3(BJ)": -20.5, "r²SCAN-D4": -21.1, "CCSD(T)": -20.6, "range": "6.1 kJ/mol, 30% of their mean size", "signs": "agree"}, "of_which_zero_point_kJ_mol": -0.2, "reaction_entropy_at_298_K_J_mol_K": -0.1, "ωB97M-V_reaction_free_energy_at_1_bar_kJ_mol": {"100 °C": -22.8, "200 °C": -22.8, "300 °C": -22.9, "400 °C": -23.0}, "paths": [{"whole_spin": "singlet", "tries": 224, "path": "The lowest found. A lower one may exist.", "stages": [{"saddle_between": "the reactants' complex and the products' complex, by descents in DFT", "imaginary_mode_cm-1": "69i", "enthalpy_over_the_free_reactants_at_298_K_kJ_mol": {"ωB97M-V": 37.4, "PW6B95-D3(BJ)": 33.8, "PBE0-D3(BJ)": 42.2, "r²SCAN-D4": 44.1, "range": "10.3 kJ/mol, 26% of their mean size", "signs": "agree"}, "of_which_zero_point_kJ_mol": 6.2, "entropy_at_298_K_J_mol_K": -239.1, "parting": ["Mo–Cl 2.63 Å, order 0.51", "Si–O 1.91 Å, order 0.52"], "forming": ["Mo–O 1.99 Å, order 0.57", "Si–Cl 2.30 Å, order 0.63"], "charge_on_the_first_reactants_atoms_e": 0.1, "structure_Å": "Mo 0.00 0.00 0.00; Cl -1.58 0.47 1.61; Cl 1.49 -0.38 2.13; Cl 1.89 -0.65 -1.10; Cl 0.62 2.16 -0.06; O -1.03 -0.17 -1.26; C -0.65 -2.93 -0.16; H -0.14 -2.89 -1.14; H -0.44 -3.88 0.33; H -1.73 -2.79 -0.27; O -0.11 -1.87 0.66; Si 0.15 -2.21 2.52; O -1.40 -2.75 2.49; Si -2.48 -2.78 3.73; H -2.69 -1.42 4.30; H -2.05 -3.71 4.80; H -3.76 -3.26 3.16; O 0.18 -1.80 4.11; Si 0.48 -0.58 5.17; H -0.08 -1.00 6.48; H -0.18 0.67 4.73; H 1.94 -0.35 5.31; O 1.19 -3.43 2.29; Si 2.83 -3.56 2.27; H 3.37 -3.04 1.00; H 3.15 -5.01 2.40; H 3.42 -2.82 3.41"}], "lowest_complexes_found": [{"what": "the reactants' complex", "enthalpy_over_the_free_reactants_at_298_K_kJ_mol": {"ωB97M-V": -64.0, "PW6B95-D3(BJ)": -68.6, "PBE0-D3(BJ)": -56.4, "r²SCAN-D4": -52.3, "range": "16.3 kJ/mol, 27% of their mean size", "signs": "agree"}, "entropy_at_298_K_J_mol_K": -214.6, "parting": ["Mo–Cl 2.31 Å, order 0.99", "Si–O 1.67 Å, order 0.99"], "forming": ["Mo–O 2.48 Å, order 0.16", "Si–Cl 3.36 Å, order 0.04"], "charge_on_the_first_reactants_atoms_e": 0.05}]}], "rates": {"°C": [100, 200, 300, 400], "log10_rate_constant_cm3_per_molecule_and_s": {"ωB97M-V": [-24.0, -22.6, -21.6, -20.9], "PW6B95-D3(BJ)": [-23.5, -22.2, -21.3, -20.6], "PBE0-D3(BJ)": [-24.7, -23.1, -22.1, -21.3], "r²SCAN-D4": [-25.0, -23.4, -22.2, -21.4], "range": [1.5, 1.2, 0.9, 0.8]}, "ωB97M-V_log10_chance_per_collision": [-14.3, -13.0, -12.0, -11.3], "ωB97M-V_limited_at_300_°C_by": "a saddle", "ωB97M-V_tunnelling_factor_at_the_highest_saddle": [1.0, 1.0, 1.0, 1.0]}, "run_times": ["search over shapes, conformers and spins, with the learned potential OrbMol-v2, 4 runs (6 to 21 atoms): 31 to 102 s each on 4 vCPUs (AMD EPYC, Intel Xeon).", "ωB97X-D3(BJ) relaxations and vibrations, and single points in four functionals, in PySCF, 2 runs (6 to 10 atoms): 326 to 936 s each on 8 vCPUs (AMD EPYC, Intel Xeon).", "ωB97X-D3(BJ) relaxations and vibrations, and single points in four functionals, in PySCF, 2 runs (17 to 21 atoms): 846 to 1,387 s each on 16 vCPUs (AMD EPYC).", "search for a reaction's path, with the learned potential OrbMol-v2, 2 runs (27 atoms): 1,304 to 1,446 s each on 16 vCPUs (AMD EPYC).", "ωB97X-D3(BJ) saddle search and vibrations, and single points in four functionals, in PySCF (27 atoms): 14,009 s on 32 vCPUs (AMD EPYC).", "ωB97X-D3(BJ) relaxation of a complex, its vibrations, and single points in four functionals, in PySCF (27 atoms): 7,007 s on 32 vCPUs (AMD EPYC).", "CCSD(T) in a triple-zeta basis, and MP2 in that and a quadruple-zeta one, in PySCF (6 atoms): 504 s on 8 vCPUs (AMD EPYC).", "CCSD(T) in a triple-zeta basis, and MP2 in that and a quadruple-zeta one, in PySCF, 2 runs (17 to 21 atoms): 2,468 to 4,379 s each on 32 vCPUs (AMD EPYC).", "CCSD(T) in a triple-zeta basis, and MP2 in that and a quadruple-zeta one, in PySCF (10 atoms): 2,167 s on 16 vCPUs (AMD EPYC)."]}